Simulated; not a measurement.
{"property": "how strain changes a point defect's energies", "host": "polar Hf0.5Zr0.5O2 with its cations ordered", "formula": "HfZrO4", "defect": "F on a site of O paired with a vacancy of Zr", "symbol": "F_O–v_Zr", "method": "Plane-wave PAW DFT, in a supercell of 144 sites with one k-point away from Γ, Gaussian smearing of 0.01 eV and no symmetry, at 0 K and without vibrations, dispersion or spin–orbit coupling. Each charge starts from its own lowest site, structure and spin, which a search of many sites, rebonded shapes and random moves had found in r²SCAN and HSE06, without strain and with an older build. HSE06 relaxed the atoms to 0.005 eV/Å without strain, and to 0.01 at each strain of the series. DD-r²SCAN and r²SCAN each moved the atoms again, without strain. Each method has its own lattice and elastic constants, and its cutoff's middle is 510 eV in HSE06, 570 eV in DD-r²SCAN and 570 eV in r²SCAN. DD-r²SCAN is a dielectric-dependent global hybrid on r²SCAN, whose 20.5% of exact exchange is the inverse of r²SCAN's optical permittivity. Each relaxed cell was searched for lower electronic states. A strained one starts from the unstrained structure and magnetic order, so another form may come lower under strain. Dipoles come from the stress less the perfect supercell's, averaged over the defect's own symmetry. Charged formation energies have Kumagai and Oba's correction, with r²SCAN's static permittivity and its slope in the strain. Their dipoles take the band edge's own slope, in place of the program's estimated offset.", "known_error": "Against measurements, and as a share of their mean size, HSE06 missed the volumes of 12 dopants in Si, Ge, GaAs and diamond by 20% on average, the pressure shifts of 16 levels in Si, Ge, GaAs and InP by 19%, and the traceless dipoles of 6 defects in Si and diamond by 26%, with every clear sign right. Most of those levels' shifts are largely the band's own. No other host was checked, and so no oxide or nitride.", "definitions": "Strain and stress are positive in tension. The conventional cell's a lies along x and its b in the plane of x and y, and tensors are listed as xx, yy, zz, yz, xz and xy. The elastic dipole is minus the formation energy's slope in the strain, with the atoms' chemical potentials fixed. The relaxation volume is that energy's slope in the pressure, where 1 Å³ is 6.24 meV/GPa. It's the crystal's change of volume at a fixed number of sites. An atom's listed neighbours are only its nearest, and may leave out bonds that are over about a tenth longer. So these volumes and the series leave out the new site that a vacancy's atom may take elsewhere, which its formation volume and enthalpy would include. A charged defect's values depend on where its electrons go, and have the Fermi level tied to the valence band's top unless they name the conduction band. Where a strain splits either edge, dipoles and slopes take its mean, while the series takes the highest valence state and the lowest conduction one. Under biaxial strain the crystal is a film on the named plane with a free face, and under uniaxial stress a bar along the named direction with free sides, both by linear elasticity. The values hold only for the printed form and its copies under the host's symmetry. Any form on an unlike site or along an unlike bond wasn't strained, though it can lie close in energy and have slopes of the other sign.", "notes": ["By the search it can also take the charge 0 and +1, at which it wasn't strained."], "host_crystal": {"space_group": "Pc", "a_b_c_Å": {"HSE06": [5.256, 5.046, 5.072], "DD-r²SCAN": [5.242, 5.034, 5.059], "r²SCAN": [5.265, 5.051, 5.078]}, "β_in_HSE06_degrees": 90.2, "volume_per_atom_Å3": {"HSE06": 11.21, "DD-r²SCAN": 11.13, "r²SCAN": 11.25}, "bulk_modulus_GPa": {"HSE06": 215, "DD-r²SCAN": 227, "r²SCAN": 214}, "elastic_constants_in_HSE06_GPa": {"C11": 370, "C12": 141, "C13": 105, "C22": 415, "C23": 132, "C25": 3, "C33": 406, "C35": 3, "C44": 95, "C46": -2, "C55": 88, "C66": 130}, "band_gap_eV": {"HSE06": 5.63, "DD-r²SCAN": 6.36, "r²SCAN": 4.47}, "gap_under_pressure_meV_per_GPa": {"HSE06": 10.9, "DD-r²SCAN": 13.5, "r²SCAN": 13.0}, "dipole_to_add_per_unit_charge_for_the_conduction_band_in_HSE06_eV": [-0.3, 3.6, 4.3, 0.0, 0.6, 0.0]}, "states": [{"charge": -1, "net_spin_μB": 0, "structure_in_HSE06": {"point_group_within_0.1_Å": "1", "in_words": "One F has 2 Hf at 2.06 to 2.13 Å, and lies 0.29 Å from a site of O, which in the perfect crystal has 3 neighbours at a mean 2.11 Å. One O lies between the sites, with 1 O at 1.45 Å and 1 Hf at 2.11 Å. A site of Zr, which in the perfect crystal has 7 neighbours at a mean 2.16 Å, is empty, with 5 O at 2.14 to 2.51 Å and 1 F at 2.40 Å from its middle. A site of O, which in the perfect crystal has 3 neighbours at a mean 2.10 Å, is empty, with 1 Hf at 2.18 Å and 1 Zr at 2.30 Å from its middle. The host's other largest moves are O by 0.39 Å.", "nearest_atoms_Å": ["F -0.61 0.03 1.98", "O -0.12 -0.40 -0.98", "O -1.55 -0.17 -1.04", "Hf 0.33 -1.74 2.47", "Hf 0.15 -1.60 -2.69", "Hf -2.38 1.13 2.45", "O 1.46 2.10 1.21", "Zr 2.70 -1.65 -0.01", "O -1.37 2.46 1.27", "O -1.27 2.56 -1.51", "O 1.67 2.22 -1.51"]}, "Bader_charges_and_volumes_in_HSE06": "F -0.79 e and 12.3 Å³; O -0.65 e and 14.2 Å³; the perfect host's Hf +2.78 e and 9.7 Å³; the perfect host's O -1.38 e and 11.9 Å³; the perfect host's Zr +2.74 e and 9.8 Å³", "elastic_dipole_eV": {"HSE06": [-2.2, 9.4, 13.7, -3.1, 0.4, -0.7], "DD-r²SCAN": [-2.9, 9.0, 14.0, -3.2, 0.4, -0.6], "r²SCAN": [-3.3, 8.3, 13.3, -3.1, 0.3, -0.5]}, "relaxation_volume_Å3": {"HSE06": 4.8, "DD-r²SCAN": 4.6, "r²SCAN": 4.3}, "relaxation_volume_with_the_Fermi_level_at_the_conduction_band_Å3": {"HSE06": 3.1, "DD-r²SCAN": 2.4, "r²SCAN": 2.3}, "slopes_of_the_formation_energy": {"meV_per_%_of_biaxial_strain": {"(0 0 1)": {"HSE06": 9, "DD-r²SCAN": 24, "r²SCAN": 31}}, "meV_per_%_of_strain_under_uniaxial_stress": {"[1 0 0]": {"HSE06": 72, "DD-r²SCAN": 81, "r²SCAN": 81}}}}, {"charge": -3, "net_spin_μB": 0, "structure_in_HSE06": {"point_group_within_0.1_Å": "1", "in_words": "One F has 1 Hf at 2.11 Å, 1 Zr at 2.18 Å and 1 O at 2.45 Å, and lies on a site of O, which in the perfect crystal has 3 neighbours at a mean 2.10 Å. A site of Zr, which in the perfect crystal has 7 neighbours at a mean 2.16 Å, is empty, with 1 F at 2.09 Å and 6 O at 2.27 to 2.53 Å from its middle. The host's other largest moves are O by 0.45 Å.", "nearest_atoms_Å": ["F 0.43 -0.88 -0.38", "Hf -0.12 -1.83 -2.18", "Zr 2.23 -1.82 0.42", "O 1.09 1.92 1.70", "O -2.29 -0.24 -0.47", "O -1.75 2.34 1.75", "O -1.67 2.41 -1.00", "O 1.17 -3.15 -0.89", "O 1.29 2.03 -1.01", "O -1.00 -0.12 2.65"]}, "Bader_charges_and_volumes_in_HSE06": "F -0.80 e and 13.5 Å³", "elastic_dipole_eV": {"HSE06": [2.8, 12.6, 14.9, -0.3, -1.7, -1.2], "DD-r²SCAN": [2.7, 12.2, 14.9, -0.6, -1.9, -1.4], "r²SCAN": [1.9, 11.1, 14.3, -0.5, -1.8, -1.3]}, "relaxation_volume_Å3": {"HSE06": 7.3, "DD-r²SCAN": 6.9, "r²SCAN": 6.6}, "relaxation_volume_with_the_Fermi_level_at_the_conduction_band_Å3": {"HSE06": 2.0, "DD-r²SCAN": 0.4, "r²SCAN": 0.4}, "slopes_of_the_formation_energy": {"meV_per_%_of_biaxial_strain": {"(0 0 1)": {"HSE06": -68, "DD-r²SCAN": -59, "r²SCAN": -43}}, "meV_per_%_of_strain_under_uniaxial_stress": {"[1 0 0]": {"HSE06": 33, "DD-r²SCAN": 36, "r²SCAN": 40}}}}], "levels": [{"transition": "(-1/-3)", "notes": ["These charges' lowest forms are different centres, on unlike sites, along unlike axes or with their parts exchanged. So this level and its shifts hold only if the defect can move from one to the other."], "above_the_valence_band_eV": {"HSE06": 1.72, "DD-r²SCAN": 1.99, "r²SCAN": 0.84}, "growth_of_its_distance_from_the_valence_band_meV_per_GPa": {"HSE06": 8, "DD-r²SCAN": 7, "r²SCAN": 7}, "growth_of_its_distance_from_the_conduction_band_meV_per_GPa": {"HSE06": 3, "DD-r²SCAN": 6, "r²SCAN": 6}}], "agreement_of_the_methods": "Each of the defect's volumes and slopes has 3 methods. Of the 10 that aren't close to zero, they agree on every sign, and their range is a median 22% of the largest size. They agree on the order of the charges' volumes.", "series_in_HSE06": {"hydrostatic_pressure": {"volume_change_%": [-1.5, 0.0, 1.5], "pressure_GPa": [3.38, 0.0, -3.06], "band_gap_eV": [5.668, 5.627, 5.598], "charge_-1": {"change_in_formation_energy_meV": [91, 0, -101], "mean_distance_from_F_to_its_2_nearest_Hf_Å": [2.087, 2.095, 2.103], "mean_distance_from_an_empty_site_of_Zr_to_its_neighbours_less_any_that_has_left_its_site_Å": [2.319, 2.35, 2.381]}, "charge_-3": {"change_in_formation_energy_meV": [137, 0, -145], "mean_distance_from_F_to_its_1_nearest_Hf_Å": [2.119, 2.113, 2.108], "mean_distance_from_an_empty_site_of_Zr_to_its_neighbours_Å": [2.343, 2.364, 2.388]}, "(-1/-3)_between_different_centres_above_the_valence_band_eV": [1.746, 1.723, 1.701]}, "biaxial_strain_on_(0 0 1)": {"strain_%": [-2.0, -1.0, 0.0, 1.0, 2.0], "stress_GPa": [-10.21, -4.89, 0.0, 4.36, 8.01], "volume_change_per_unit_strain": 1.42, "band_gap_eV": [5.648, 5.638, 5.627, 5.625, 5.643], "rise_of_the_valence_top_beyond_its_mean_slope_meV": [0, -1, 0, -4, -19], "charge_-1": {"change_in_formation_energy_meV": [-117, -32, 0, -10, -47], "mean_distance_from_F_to_its_2_nearest_Hf_Å": [2.069, 2.082, 2.095, 2.109, 2.123], "mean_distance_from_an_empty_site_of_Zr_to_its_neighbours_less_any_that_has_left_its_site_Å": [2.302, 2.325, 2.35, 2.376, 2.405]}, "charge_-3": {"change_in_formation_energy_meV": [13, 42, 0, -82, -174], "mean_distance_from_F_to_its_1_nearest_Hf_Å": [2.133, 2.123, 2.113, 2.102, 2.093], "mean_distance_from_an_empty_site_of_Zr_to_its_neighbours_Å": [2.328, 2.345, 2.364, 2.386, 2.408]}, "(-1/-3)_between_different_centres_above_the_valence_band_eV": [1.788, 1.76, 1.723, 1.687, 1.66]}, "uniaxial_stress_along_[1 0 0]": {"strain_%": [-1.0, 0.0, 1.0], "stress_GPa": [-3.24, 0.0, 2.98], "volume_change_per_unit_strain": 0.55, "band_gap_eV": [5.607, 5.627, 5.648], "charge_-1": {"change_in_formation_energy_meV": [-79, 0, 65], "mean_distance_from_F_to_its_2_nearest_Hf_Å": [2.091, 2.095, 2.099], "mean_distance_from_an_empty_site_of_Zr_to_its_neighbours_less_any_that_has_left_its_site_Å": [2.339, 2.35, 2.361]}, "charge_-3": {"change_in_formation_energy_meV": [-40, 0, 27], "mean_distance_from_F_to_its_1_nearest_Hf_Å": [2.116, 2.113, 2.11], "mean_distance_from_an_empty_site_of_Zr_to_its_neighbours_Å": [2.356, 2.364, 2.373]}, "(-1/-3)_between_different_centres_above_the_valence_band_eV": [1.743, 1.723, 1.704]}}, "run_times": ["HSE06 relaxation and search for lower states of the perfect supercell, in the DFT code (144 atoms): 38 s on one H100.", "HSE06 relaxation and search for lower states, in the DFT code, 2 runs (143 atoms): 37 to 38 s each on one H200.", "HSE06 relaxations and searches for lower states under strain of the perfect supercell, in the DFT code, 2 runs (144 atoms): 71 to 140 s each on one H200.", "HSE06 relaxations and searches for lower states under strain of the perfect supercell, in the DFT code (144 atoms): 72 s on one H100.", "HSE06 relaxations and searches for lower states under strain, in the DFT code, 2 runs (143 atoms): 263 to 275 s each on one H200.", "DD-r²SCAN relaxation and search for lower states of the perfect supercell, in the DFT code (144 atoms): 51 s on one H100.", "DD-r²SCAN relaxation and search for lower states, in the DFT code, 2 runs (143 atoms): 54 s each on one H200.", "r²SCAN relaxation and search for lower states of the perfect supercell, in the DFT code (144 atoms): 185 s on 8 vCPUs (AMD EPYC).", "r²SCAN relaxation and search for lower states, in the DFT code, 2 runs (143 atoms): 312 to 337 s each on 8 vCPUs (AMD EPYC)."]}